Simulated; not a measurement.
{"material": "amorphous Al₅₄Si₄₆ oxynitride with 36% N", "family": "silicate, aluminate and oxynitride glasses", "design": {"Al": 54, "Mg": 0, "Sr": 0, "La": 0, "Y": 0, "Sc": 0, "Ta": 0, "Ti": 0, "nitrogen": 36}, "nominal_atomic_percent": {"Al": 21.9, "Si": 18.65, "O": 38.05, "N": 21.4}, "method": "One small cell of this glass, which a learned potential quenched from the melt. r²SCAN in the DFT code relaxed the atoms without spin, in a cell whose volume the potential had set, and HSE06 was run on the result. A gap lies between a cell's highest filled and lowest empty levels at Γ, so tail and defect states count. The formation energy is from the elements' crystals and O₂ and N₂ molecules, with no correction. The quench is many orders of magnitude faster than any real melt's, and the glass has no hydrogen or pores, so a deposited film may be denser or lighter. This composition may crystallise, unmix or lose nitrogen when it is really melted.", "check_against_measurements": "None of these values has been checked against measurements.", "atoms_in_the_cell": {"Al": 19, "N": 17, "O": 31, "Si": 14}, "shows_crystalline_order": false, "formation_energy_ev_per_atom": -2.287, "r2scan_gap_ev": 3.041, "hse06_gap_ev": 3.927, "relaxation": {"converged": true, "steps": 5, "energy_change_ev": -0.074, "largest_force_left_ev_per_angstrom": 0.056}, "structure_from_the_learned_potential": {"cubic_cell_side_angstrom": 9.835, "positions_angstrom": {"Al": [[9.697, 0.933, 6.693], [5.777, 3.177, 5.602], [2.678, 2.901, 8.723], [3.808, 1.125, 0.915], [5.781, 2.409, 8.77], [3.726, 8.059, 0.673], [1.698, 0.907, 3.981], [8.305, 6.965, 6.688], [6.638, 5.551, 4.721], [8.637, 3.822, 6.863], [1.543, 6.177, 9.175], [5.364, 8.133, 5.445], [7.686, 9.198, 4.556], [9.286, 5.652, 1.406], [3.52, 5.544, 4.98], [9.003, 8.454, 9.562], [8.928, 0.432, 2.102], [2.109, 5.62, 2.138], [1.218, 8.576, 6.699]], "N": [[5.388, 0.544, 1.708], [6.687, 0.699, 8.892], [3.781, 7.357, 5.016], [5.448, 8.221, 0.051], [3.598, 4.814, 3.079], [7.087, 7.267, 5.321], [0.886, 4.405, 1.524], [2.814, 9.54, 0.246], [0.101, 2.673, 6.207], [0.196, 7.398, 5.577], [0.424, 9.542, 8.116], [1.674, 7.092, 3.21], [1.918, 4.904, 5.665], [5.186, 2.375, 3.974], [5.566, 8.903, 7.061], [9.311, 5.484, 7.182], [1.382, 2.059, 9.756]], "O": [[9.022, 6.33, 3.011], [2.416, 2.56, 4.457], [6.363, 2.903, 0.53], [4.959, 6.485, 8.05], [2.669, 2.617, 7.025], [9.197, 8.896, 3.548], [1.122, 0.18, 5.565], [5.048, 4.808, 5.407], [4.896, 5.387, 0.657], [8.018, 4.881, 0.613], [1.723, 6.986, 7.56], [8.045, 3.143, 8.393], [8.861, 2.359, 1.088], [6.228, 5.636, 3.027], [7.796, 9.123, 1.024], [5.294, 3.996, 8.106], [0.201, 9.566, 0.813], [0.593, 1.535, 2.675], [7.995, 0.226, 6.235], [7.654, 7.678, 8.271], [7.598, 0.898, 3.311], [3.155, 2.284, 2.071], [5.871, 9.474, 4.333], [4.105, 2.061, 9.286], [2.87, 4.752, 8.845], [5.953, 1.885, 6.794], [4.197, 7.352, 2.373], [2.599, 6.645, 0.642], [0.003, 6.855, 0.102], [7.369, 4.08, 5.558], [2.868, 9.544, 3.487]], "Si": [[3.721, 3.036, 3.359], [4.87, 5.741, 2.232], [4.546, 5.147, 8.901], [5.918, 0.971, 3.25], [7.842, 3.36, 0.193], [1.687, 3.21, 5.911], [0.665, 2.701, 1.354], [0.87, 5.993, 6.407], [3.093, 7.953, 3.601], [5.884, 7.819, 8.334], [0.111, 7.404, 3.795], [6.312, 9.631, 0.477], [1.325, 0.32, 9.585], [6.558, 0.418, 7.248]]}}, "structure_relaxed_by_dft": {"cubic_cell_side_angstrom": 9.835, "positions_angstrom": {"Al": [[9.707, 0.947, 6.701], [5.781, 3.172, 5.605], [2.706, 2.891, 8.709], [3.803, 1.125, 0.909], [5.804, 2.405, 8.78], [3.732, 8.053, 0.659], [1.706, 0.915, 3.961], [8.308, 6.962, 6.7], [6.636, 5.546, 4.734], [8.625, 3.817, 6.891], [1.528, 6.166, 9.177], [5.374, 8.136, 5.453], [7.698, 9.214, 4.553], [9.26, 5.652, 1.411], [3.508, 5.555, 4.978], [8.993, 8.45, 9.561], [8.935, 0.441, 2.091], [2.111, 5.617, 2.127], [1.209, 8.572, 6.684]], "N": [[5.381, 0.534, 1.707], [6.706, 0.69, 8.902], [3.786, 7.368, 5.005], [5.454, 8.225, 0.044], [3.595, 4.814, 3.082], [7.091, 7.262, 5.328], [0.876, 4.426, 1.501], [2.817, 9.541, 0.252], [0.097, 2.685, 6.23], [0.192, 7.389, 5.572], [0.432, 9.542, 8.114], [1.672, 7.092, 3.201], [1.914, 4.905, 5.671], [5.188, 2.377, 3.971], [5.548, 8.904, 7.067], [9.313, 5.472, 7.198], [1.397, 2.057, 9.742]], "O": [[9.017, 6.329, 3.023], [2.417, 2.568, 4.454], [6.348, 2.909, 0.554], [4.956, 6.476, 8.05], [2.683, 2.616, 7.011], [9.215, 8.903, 3.556], [1.134, 0.192, 5.561], [5.029, 4.795, 5.406], [4.904, 5.371, 0.663], [7.995, 4.89, 0.614], [1.705, 6.985, 7.552], [8.003, 3.146, 8.408], [8.857, 2.373, 1.082], [6.225, 5.639, 3.043], [7.793, 9.114, 1.044], [5.316, 3.994, 8.124], [0.193, 9.565, 0.803], [0.603, 1.54, 2.659], [8.006, 0.221, 6.241], [7.651, 7.684, 8.27], [7.604, 0.899, 3.31], [3.159, 2.28, 2.073], [5.885, 9.482, 4.338], [4.121, 2.053, 9.284], [2.871, 4.747, 8.826], [5.96, 1.874, 6.786], [4.2, 7.359, 2.364], [2.598, 6.648, 0.628], [0.002, 6.854, 0.106], [7.361, 4.087, 5.579], [2.872, 9.546, 3.479]], "Si": [[3.726, 3.036, 3.351], [4.877, 5.734, 2.239], [4.551, 5.139, 8.903], [5.92, 0.974, 3.241], [7.814, 3.367, 0.202], [1.679, 3.212, 5.914], [0.66, 2.72, 1.322], [0.856, 5.987, 6.403], [3.088, 7.952, 3.591], [5.88, 7.812, 8.33], [0.112, 7.399, 3.793], [6.318, 9.625, 0.483], [1.331, 0.315, 9.593], [6.557, 0.409, 7.258]]}}, "run_times": ["a learned potential's quench at 7 K/ps in LAMMPS, 4 melts to a run, 4 runs (402 atoms): 4,252 to 4,402 s each on 4 vCPUs (AMD EPYC).", "a learned potential's quench of 6 small cells in LAMMPS (79 atoms): 249 s on 4 vCPUs (AMD EPYC).", "r²SCAN relaxation, 6 runs (79 to 81 atoms): 17 to 72 s each on 16 vCPUs (AMD EPYC, Intel Xeon).", "r²SCAN single point, 6 runs (79 to 81 atoms): 5 to 10 s each on 16 vCPUs (AMD EPYC).", "HSE06 single point, 6 runs (79 to 81 atoms): 10 to 32 s each on 16 vCPUs (AMD EPYC, Intel Xeon)."]}